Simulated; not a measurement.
{"series": "Adsorption of single atoms on α-cristobalite SiO₂(101) with 4.9 Si–CH₃ per nm²", "what_changes": "the element", "about": "These values are gathered from the members' own records, and the series may have further members that aren't given here. A pair of members is compared in the methods that have both. The methods disagree on it if two put it in opposite orders, each by more than any stated margin, and it's otherwise too close to tell if one is within that margin. Signs are counted likewise. A percentage is null where the mean size is within the margin. Agreement between methods doesn't show that they're right.", "quantities": [{"quantity": "adsorption energy, in eV", "methods_and_checks": ["Plane-wave PAW DFT, with one adsorbate in a periodic slab's cell. A learned potential proposed the poses, r²SCAN+rVV10 relaxed the best, and the other functionals took its lowest structure, which they relaxed again on metals and left as it was elsewhere, so another form may be lower in them. Each value is for the lowest structure found in which the adsorbate stays whole, counted from the clean slab and the free adsorbate, and is negative for binding. A member that reacted in every start, or in effect in its lowest structure, is missing. Reactions weren't searched for and no barrier was calculated, so a member with no remark on a lower product may be only metastable too. Members can also differ in their cell, as each one's coverage shows, and unlike surfaces in their slab's thickness and in how fully they're ended."], "members": [{"member": "H", "note": "0.6 per nm²; no bond to the surface; the search also met a lower product of a reaction, at -0.70 eV in r²SCAN+rVV10; its class is unchecked against measurements", "r²SCAN+rVV10": -0.1, "rev-vdW-DF2": -0.09, "RPBE-D3": -0.06, "HSE06-D3": -0.04, "ωB97M-V": 0.04}, {"member": "N", "note": "0.6 per nm²; no bond to the surface; the search also met a lower product of a reaction, at -3.69 eV in r²SCAN+rVV10; its class is unchecked against measurements", "r²SCAN+rVV10": -0.11, "rev-vdW-DF2": -0.1, "RPBE-D3": -0.08, "HSE06-D3": -0.06, "ωB97M-V": -0.1}, {"member": "O", "note": "0.6 per nm²; no bond to the surface; the search also met a lower product of a reaction, at -5.37 eV in r²SCAN+rVV10; its class is unchecked against measurements", "r²SCAN+rVV10": -0.21, "rev-vdW-DF2": -0.21, "RPBE-D3": -0.14, "HSE06-D3": -0.08, "ωB97M-V": -0.14}, {"member": "F", "note": "0.6 per nm²; F bonded to the surface's Si at 1.60 Å, with 1 Si–O bond of the slab opened; the search also met a lower product of a reaction, at -3.20 eV in r²SCAN+rVV10; its class is unchecked against measurements", "r²SCAN+rVV10": -0.82, "rev-vdW-DF2": -0.91, "RPBE-D3": -0.78, "HSE06-D3": -0.56, "ωB97M-V": -0.6}, {"member": "Cl", "note": "0.6 per nm²; Cl partly bonded to the surface's H at 1.73 Å; the search also met a lower product of a reaction, at -1.23 eV in r²SCAN+rVV10; its class is unchecked against measurements", "r²SCAN+rVV10": -0.33, "rev-vdW-DF2": -0.41, "RPBE-D3": -0.33, "HSE06-D3": -0.24, "ωB97M-V": 0.03}], "agreement": {"margin": 0.05, "all methods": {"on_each_member's_sign": {"agree": 3, "disagree": 0, "too_close_to_tell": 2}, "on_each_pair's_order": {"agree": 4, "disagree": 2, "too_close_to_tell": 4}}, "rev-vdW-DF2 against r²SCAN+rVV10": {"on_each_member's_sign": {"agree": 5, "disagree": 0}, "on_each_pair's_order": {"agree": 9, "disagree": 0, "too_close_to_tell": 1}, "mean_difference": -0.03, "mean_absolute_difference_as_percent_of_the_mean_size": 12.1, "mean_absolute_difference_in_changes_between_members_as_percent_of_their_mean_size": 17.5}, "RPBE-D3 against r²SCAN+rVV10": {"on_each_member's_sign": {"agree": 5, "disagree": 0}, "on_each_pair's_order": {"agree": 9, "disagree": 0, "too_close_to_tell": 1}, "mean_difference": 0.036, "mean_absolute_difference_as_percent_of_the_mean_size": 11.5, "mean_absolute_difference_in_changes_between_members_as_percent_of_their_mean_size": 9.0}, "HSE06-D3 against r²SCAN+rVV10": {"on_each_member's_sign": {"agree": 4, "disagree": 0, "too_close_to_tell": 1}, "on_each_pair's_order": {"agree": 7, "disagree": 0, "too_close_to_tell": 3}, "mean_difference": 0.118, "mean_absolute_difference_as_percent_of_the_mean_size": 37.6, "mean_absolute_difference_in_changes_between_members_as_percent_of_their_mean_size": 29.5}, "ωB97M-V against r²SCAN+rVV10": {"on_each_member's_sign": {"agree": 3, "disagree": 0, "too_close_to_tell": 2}, "on_each_pair's_order": {"agree": 5, "disagree": 2, "too_close_to_tell": 3}, "mean_difference": 0.16, "mean_absolute_difference_as_percent_of_the_mean_size": 51.0, "mean_absolute_difference_in_changes_between_members_as_percent_of_their_mean_size": 51.2}}}]}